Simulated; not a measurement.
{"property": "local vibrational modes of a defect", "host": "monoclinic HfO₂", "formula": "HfO2", "defect": "a vacancy of Hf paired with an interstitial H", "symbol": "v_Hf–H_i", "charge": "-3", "space_group_of_the_host": "P2_1/c", "series": ["Local modes of an interstitial H paired with another defect, in monoclinic HfO₂", "Local modes of v_Hf–H_i in monoclinic HfO₂, by charge", "Local modes of v_Hf–H_i(-3) across hosts"], "method": "Every value is calculated by DFT, and not measured, in the plane-wave PAW program VASP 6.6.1, and is in the meta-GGA r²SCAN unless it's under another method's name. The cell has 96 sites, on the lattice of r²SCAN in our DFT code, with one mean-value k-point, a cutoff of 500 eV and the PAW files H_GW, Hf_sv_GW and O_GW_new. Its charge has a uniform background, and its forces no correction for that. Each run began with a rough one in PBEsol, from neutral atoms, whose mismatch in charge can set off a BRMIX warning there. The form and spin that it starts from were the lowest at this charge in HSE06, in a search of many sites, shapes and spins in our DFT code, on an earlier build, in which this charge is stable for some Fermi levels. That leaves out states whose carrier spreads into the host's bands. Such a search misses a lower form in about 4% of cases. r²SCAN relaxed that start, and moved the light atom (H#1) by ±0.02 Å along three axes. The other force constants began as the perfect supercell's in r²SCAN, with guessed springs for new bonds. Those that a local mode needs were then calculated, by further moves along it, until at least 95% of it lay along calculated moves. That analysis is by our own code. To compare methods, the screened hybrid HSE06 and the GGAs PBEsol and RPBE were each set to relax the defect in that cell, and to move it there along the highest of those modes, up to three (only the highest of a degenerate set), allowing for a small change in their shape. All keep that one lattice. Each method's own would change its values. A stretch's anharmonic levels solve Schrödinger's equation on r²SCAN's curve along that mode alone. That leaves out its coupling to bends, rotation and the neighbours' own motion, which matters most for H between two atoms or in a strong hydrogen bond. There is no dispersion term, spin–orbit coupling, temperature or zero-point expansion of the lattice.", "lab_check": "For modes of H, r²SCAN passed a check against 43 measured lines, mostly stretches, in Si, Ge, III–V and II–VI compounds and oxides. Taking the anharmonic fundamental where one is given, it was 3.3% off on average and 12% at worst, and its changes between defects in one host were 15% off, with the right sign in all 61 that were over 3%. Ten of those stretches have only a harmonic value, which was 5% too high on average. With the same anharmonic shifts, HSE06 was about 4% off (mostly too high), PBEsol 6% (mostly too low) and RPBE 3%. Over both H and heavier atoms, 45 isotope shifts were 4.6% off. Most of the measured lines were read in abstracts, reviews and tables, and no mode in a gap of the host's bands was among them.", "known_error": "In 95 defects in oxides, nitrides and other crystals with wide gaps, a cell of about twice this size changed local modes by 0.5% on average and 2.6% at most, but for one that relaxed otherwise. A 2×2×2 k-mesh changed those of about 120 defects by 0.2% on average and 3% at most. Harder PAW files at 950 eV changed 115 defects' modes by 0.5% on average and 7% at most. Moving every atom changed three defects' by at most 0.2%. A mode near a band's edge can count as local in one cell and not in another, and one can be missed if it's weakly localised, above all in a gap, or if it lies mostly on a displaced neighbour. Under 1,000 cm⁻¹ HSE06's values, which come from its forces, are now and then rough. ", "definitions": "A local mode here lies outside the perfect crystal's phonon bands (over 1% above their top, or in a gap and 2.5% clear of them), and has at least 30% of its kinetic energy on the light atoms and their neighbours. The defect's other atoms may have modes of their own, which are given apart, and only where they were calculated and lie over 2% above the bands. The point group is that of the atoms within about 3 Å of the defect, to 0.05 Å. Modes that it makes degenerate are given as one, at their mean, since the cell's shape and its k-points can split them, and can lower the point group too. Wavenumbers are harmonic unless they're called anharmonic, and are for each element's commonest isotope. Whether a mode shows in infrared absorption or Raman scattering isn't calculated. A light atom's force constants and own wavenumbers are with every other atom held, along its three principal axes, and aren't lines of a spectrum. Its quartiles are those of the wavenumbers among which its kinetic energy along that axis is shared once all atoms move. Inside the host's bands these are rough, since they rest mostly on the perfect crystal's force constants, and are no sharp lines. A small v is a vacancy.", "structure_in_r²SCAN": {"shape": "One H lies between the sites, with 1 O at 0.99 Å. A 7-fold site of Hf is empty, 1.34 Å from the H.", "point_group": "C1", "atoms_Å": {"H#1": "0.000 0.000 0.000", "O#2": "0.058 -0.932 -0.318", "O#3": "0.727 1.566 0.579"}, "largest_force_left_eV/Å": 0.004}, "electrons_in_r²SCAN": {"net_spin_μB": 0, "least_gap_within_one_spin_at_the_k_point_eV": 4.64, "energies_of_other_net_spins_above_it_unrelaxed_eV": {"2 μB": 4.77}}, "top_of_the_host's_phonon_bands_in_r²SCAN": "820 cm⁻¹, from the force constants of a perfect cell of 144 sites. Those lack the long-range field of the longest longitudinal optical waves, which may lie higher, or in a gap. Without that field a gap among the optical bands can also close, and a mode in it then isn't listed.", "local_modes": [{"r²SCAN_wavenumber_cm⁻¹": 3314, "degeneracy": 1, "lies": "304% above the host's phonon bands", "motion": "It mainly stretches O#2–H#1.", "shares_of_its_kinetic_energy": {"H#1": 0.94, "O#2": 0.06}, "moves_for_a_longest_of_1": {"H#1": "-0.11 0.94 0.33", "O#2": "0.00 -0.06 -0.02"}, "changes_of_bonds_with_those_moves": {"H#1–O#2": 1.06}, "isotopes_in_r²SCAN": [{"change": "D in place of H at H#1", "wavenumber_cm⁻¹": 2417, "shift_cm⁻¹": -897.0, "ratio_of_H's_to_D's": 1.371}, {"change": "¹⁸O in place of ¹⁶O at O#2", "wavenumber_cm⁻¹": 3302, "shift_cm⁻¹": -11.3}], "anharmonic_in_r²SCAN": {"fundamental_cm⁻¹": "not given, as the stretch pulls on the neighbours too hard for one coordinate to describe it, which makes its harmonic value rough too", "change_in_O#2–H#1_in_Å_and_energy_in_eV": ["-0.263 2.895", "-0.132 0.479", "0.000 0.000", "0.132 0.234", "0.263 0.661", "0.395 1.043", "0.527 1.288", "0.658 1.382"]}, "by_method_cm⁻¹": {"r²SCAN": 3314, "HSE06": 3428, "PBEsol": 2939, "RPBE": 3084}, "methods'_range_as_%_of_their_mean": 15.3}, {"r²SCAN_wavenumber_cm⁻¹": 1014, "degeneracy": 1, "lies": "24% above the host's phonon bands", "motion": "H#1 moves across its bond to O#2: a bend, or wag.", "shares_of_its_kinetic_energy": {"H#1": 0.91, "O#2": 0.06}, "moves_for_a_longest_of_1": {"H#1": "0.66 -0.18 0.73", "O#2": "-0.05 0.01 -0.04"}, "isotopes_in_r²SCAN": [{"change": "D in place of H at H#1", "no_value": "It then mixes with other modes, or no longer counts as local."}, {"change": "¹⁸O in place of ¹⁶O at O#2", "wavenumber_cm⁻¹": 1011, "shift_cm⁻¹": -3.4}], "by_method_cm⁻¹": {"r²SCAN": 1014, "HSE06": 1027, "PBEsol": 1046, "RPBE": 1038}, "methods'_range_as_%_of_their_mean": 3.1}], "light_atoms_in_r²SCAN": [{"atom": "H#1", "neighbours_Å": {"O#2": 0.986}, "nearest_N_O_or_F_that_it_faces": "O#3, at 1.82 Å from it and 2.74 Å from O#2, with an angle of 153° at the H", "principal_axes": [{"axis": "-0.11 0.94 0.33", "force_constant_eV/Å²": 38.2, "own_wavenumber_cm⁻¹": 3212, "quartiles_cm⁻¹": [3310, 3310, 3310]}, {"axis": "-0.64 0.19 -0.74", "force_constant_eV/Å²": 3.58, "own_wavenumber_cm⁻¹": 983, "quartiles_cm⁻¹": [1010, 1010, 1010]}, {"axis": "0.76 0.29 -0.58", "force_constant_eV/Å²": 1.76, "own_wavenumber_cm⁻¹": 689, "quartiles_cm⁻¹": [720, 720, 740]}], "harmonic_zero_point_energy_saved_by_D_meV": 86}], "bonds_by_method_Å": {"H#1–O#2": {"r²SCAN": 0.986, "HSE06": 0.98, "PBEsol": 1.014, "RPBE": 1.0}, "H#1···O#3": {"r²SCAN": 1.821, "HSE06": 1.849, "PBEsol": 1.703, "RPBE": 1.72}}, "host_crystal": {"primitive_cell_Å": ["5.1136 0.0000 -0.0068", "0.0000 5.1816 0.0000", "-0.8647 0.0000 5.2237"], "supercell_matrices": {"96 sites": [[0, 0, -2], [2, 0, 1], [-1, -2, 0]]}}, "run_times": ["r²SCAN relaxation, force constants and local modes, in VASP, in the small cell (96 atoms): 3,558 s on 16 vCPUs (AMD EPYC).", "HSE06 relaxation and displacements, in VASP, in the small cell (96 atoms): 5,862 s on 32 vCPUs (Intel Xeon).", "PBEsol relaxation and displacements, in VASP, in the small cell (96 atoms): 693 s on 16 vCPUs (Intel Xeon).", "RPBE relaxation and displacements, in VASP, in the small cell (96 atoms): 1,105 s on 16 vCPUs (AMD EPYC).", "r²SCAN single point at another spin, in VASP, in the small cell (96 atoms): 290 s on 32 vCPUs (AMD EPYC)."]}